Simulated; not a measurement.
{"material": "amorphous Si₄₂Y₃₀Al₂₈ oxynitride with 11% N", "family": "silicate, aluminate and oxynitride glasses", "design": {"Al": 28, "Mg": 0, "Sr": 0, "La": 0, "Y": 30, "Sc": 0, "Ta": 0, "Ti": 0, "nitrogen": 11}, "nominal_atomic_percent": {"Si": 16.02, "Y": 11.45, "Al": 10.68, "O": 55.04, "N": 6.8}, "method": "One small cell of this glass, which a learned potential quenched from the melt. r²SCAN in the DFT code relaxed the atoms without spin, in a cell whose volume the potential had set, and HSE06 was run on the result. A gap lies between a cell's highest filled and lowest empty levels at Γ, so tail and defect states count. The formation energy is from the elements' crystals and O₂ and N₂ molecules, with no correction. The quench is many orders of magnitude faster than any real melt's, and the glass has no hydrogen or pores, so a deposited film may be denser or lighter. This composition may crystallise, unmix or lose nitrogen when it is really melted.", "check_against_measurements": "None of these values has been checked against measurements.", "atoms_in_the_cell": {"Al": 8, "N": 5, "O": 44, "Si": 13, "Y": 9}, "shows_crystalline_order": false, "formation_energy_ev_per_atom": -3.04, "r2scan_gap_ev": 4.018, "hse06_gap_ev": 4.986, "relaxation": {"converged": true, "steps": 5, "energy_change_ev": -0.076, "largest_force_left_ev_per_angstrom": 0.059}, "structure_from_the_learned_potential": {"cubic_cell_side_angstrom": 10.086, "positions_angstrom": {"Al": [[1.88, 7.357, 6.335], [3.394, 4.378, 2.684], [8.777, 8.991, 2.849], [0.374, 9.333, 8.008], [1.054, 4.294, 6.061], [6.442, 1.168, 0.222], [8.566, 2.223, 2.442], [0.428, 4.394, 1.822]], "N": [[9.207, 5.252, 2.786], [6.505, 1.366, 8.348], [1.259, 8.934, 9.596], [3.447, 2.548, 3.117], [7.889, 3.176, 4.024]], "O": [[2.12, 8.08, 4.776], [6.469, 9.532, 0.431], [9.259, 2.012, 8.873], [8.715, 9.753, 7.759], [6.645, 5.929, 2.186], [4.299, 3.341, 8.05], [2.098, 3.203, 5.229], [5.149, 5.958, 7.111], [5.512, 0.777, 2.84], [1.879, 5.211, 2.389], [8.424, 2.089, 6.519], [8.994, 0.515, 2.296], [4.184, 9.029, 9.352], [2.93, 8.336, 7.38], [6.697, 0.833, 5.161], [2.728, 6.732, 9.569], [0.828, 3.609, 7.686], [4.931, 8.986, 4.744], [1.091, 0.811, 7.498], [6.795, 3.956, 8.728], [4.974, 2.047, 0.713], [9.671, 8.91, 4.433], [4.751, 7.851, 1.673], [7.527, 6.099, 4.745], [1.636, 0.657, 4.219], [8.851, 7.653, 1.672], [6.129, 3.172, 6.231], [7.166, 8.825, 3.62], [7.452, 2.396, 1.082], [1.726, 2.291, 9.679], [7.824, 6.385, 7.694], [4.275, 5.241, 3.949], [3.124, 0.379, 1.606], [6.326, 8.311, 7.026], [4.063, 4.53, 1.051], [8.123, 5.424, 0.331], [5.915, 7.097, 9.45], [3.822, 1.307, 5.642], [1.069, 8.859, 2.455], [2.158, 5.622, 6.43], [0.317, 7.874, 6.975], [0.137, 2.712, 2.01], [0.6, 5.013, 0.122], [9.59, 4.795, 5.533]], "Si": [[0.793, 2.105, 8.385], [6.247, 6.871, 7.845], [8.176, 1.194, 7.876], [4.211, 1.445, 2.044], [1.189, 9.16, 4.058], [2.762, 1.847, 4.554], [6.022, 9.935, 4.034], [5.87, 2.929, 7.895], [7.303, 2.351, 5.36], [8.503, 4.844, 4.289], [2.742, 8.277, 9.037], [5.352, 8.372, 0.291], [8.198, 6.145, 1.773]], "Y": [[6.179, 4.247, 0.764], [8.904, 4.712, 8.612], [1.105, 0.75, 1.228], [1.163, 7.129, 1.098], [2.729, 4.435, 9.434], [4.656, 9.772, 6.848], [4.153, 4.477, 5.974], [5.425, 7.045, 3.568], [8.352, 7.841, 6.055]]}}, "structure_relaxed_by_dft": {"cubic_cell_side_angstrom": 10.086, "positions_angstrom": {"Al": [[1.87, 7.355, 6.335], [3.386, 4.377, 2.689], [8.769, 8.996, 2.844], [0.367, 9.332, 8.028], [1.051, 4.293, 6.044], [6.427, 1.17, 0.243], [8.581, 2.217, 2.431], [0.438, 4.386, 1.831]], "N": [[9.211, 5.246, 2.78], [6.511, 1.375, 8.369], [1.274, 8.954, 9.601], [3.446, 2.542, 3.108], [7.904, 3.175, 4.025]], "O": [[2.087, 8.096, 4.79], [6.471, 9.536, 0.428], [9.26, 2.022, 8.884], [8.71, 9.747, 7.802], [6.658, 5.915, 2.185], [4.321, 3.339, 8.056], [2.102, 3.212, 5.218], [5.154, 5.958, 7.106], [5.513, 0.762, 2.813], [1.875, 5.208, 2.406], [8.431, 2.047, 6.517], [8.995, 0.512, 2.285], [4.187, 9.032, 9.359], [2.928, 8.334, 7.379], [6.697, 0.832, 5.132], [2.726, 6.742, 9.577], [0.819, 3.615, 7.676], [4.937, 8.992, 4.748], [1.063, 0.814, 7.5], [6.8, 3.983, 8.723], [4.958, 2.058, 0.715], [9.652, 8.912, 4.446], [4.772, 7.852, 1.678], [7.513, 6.099, 4.736], [1.622, 0.665, 4.2], [8.848, 7.645, 1.677], [6.143, 3.16, 6.24], [7.149, 8.82, 3.596], [7.445, 2.395, 1.089], [1.728, 2.307, 9.673], [7.821, 6.379, 7.681], [4.286, 5.235, 3.949], [3.141, 0.345, 1.608], [6.327, 8.304, 7.034], [4.046, 4.538, 1.044], [8.126, 5.429, 0.323], [5.912, 7.096, 9.447], [3.798, 1.312, 5.649], [1.049, 8.856, 2.463], [2.172, 5.618, 6.426], [0.31, 7.865, 6.989], [0.147, 2.705, 1.994], [0.602, 5.033, 0.132], [9.587, 4.816, 5.533]], "Si": [[0.789, 2.117, 8.382], [6.251, 6.873, 7.854], [8.176, 1.187, 7.896], [4.204, 1.432, 2.037], [1.165, 9.174, 4.056], [2.751, 1.85, 4.545], [6.016, 9.932, 4.012], [5.888, 2.935, 7.904], [7.313, 2.34, 5.358], [8.501, 4.85, 4.283], [2.749, 8.283, 9.036], [5.363, 8.37, 0.288], [8.203, 6.144, 1.768]], "Y": [[6.177, 4.249, 0.768], [8.917, 4.719, 8.62], [1.128, 0.742, 1.23], [1.172, 7.135, 1.112], [2.731, 4.43, 9.448], [4.659, 9.778, 6.838], [4.165, 4.466, 5.963], [5.449, 7.036, 3.564], [8.339, 7.836, 6.04]]}}, "run_times": ["a learned potential's quench at 7 K/ps in LAMMPS, 4 melts to a run, 4 runs (401 atoms): 3,252 to 3,910 s each on 4 vCPUs (AMD EPYC, Intel Xeon).", "a learned potential's quench of 6 small cells in LAMMPS (79 atoms): 222 s on 4 vCPUs (AMD EPYC).", "r²SCAN relaxation, 6 runs (76 to 81 atoms): 20 to 32 s each on 16 vCPUs (AMD EPYC, Intel Xeon).", "r²SCAN single point, 6 runs (76 to 81 atoms): 5 to 27 s each on 16 vCPUs (AMD EPYC, Intel Xeon).", "HSE06 single point, 6 runs (76 to 81 atoms): 13 to 36 s each on 16 vCPUs (AMD EPYC, Intel Xeon)."]}